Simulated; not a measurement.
{"series": "One layer of a semiconductor on one of CuInP₂Se₆", "what_changes": "the semiconductor, and with it the polar layer's strain", "about": "These values are gathered from the members' own records, and the series may have further members that aren't given here. A pair of members is compared in the methods that have both. The methods disagree on it if two put it in opposite orders, each by more than any stated margin, and it's otherwise too close to tell if one is within that margin. Signs are counted likewise. A percentage is null where the mean size is within the margin. Agreement between methods doesn't show that they're right.", "quantities": [{"quantity": "the change in energy as the polar layer's dipole turns towards the semiconductor, in meV/Å²", "methods_and_checks": ["Plane-wave PAW DFT in VASP, for free-standing layers with static nuclei, each in its method's own structure. Any values in HSE06 or the RPA are instead single points on the r²SCAN+rVV10 structures. Each layer's type of structure is assumed, and it may never have been made in that form. These junctions weren't checked against measurements."], "members": [{"member": "BN, with CuInP₂Se₆ strained by +3.01%", "note": "Its own record lists a doubt.", "r²SCAN+rVV10": -1.08, "rev-vdW-DF2": -0.89, "optB86b-vdW": -0.96, "HSE06-D3(BJ)": -2.02}, {"member": "GaSe-type AlSe, with CuInP₂Se₆ strained by +1%", "note": "Its own record lists a doubt.", "r²SCAN+rVV10": -0.84, "rev-vdW-DF2": -0.78, "optB86b-vdW": -0.81, "HSE06-D3(BJ)": -2.23}, {"member": "HfSe₂, with CuInP₂Se₆ strained by +1.2%", "note": "Its own record lists a doubt.", "r²SCAN+rVV10": -0.94, "rev-vdW-DF2": -0.5, "optB86b-vdW": -0.55, "HSE06-D3(BJ)": -2.41}, {"note": "In rev-vdW-DF2, rev-vdW-DF2 with spin–orbit coupling and optB86b-vdW a gap is under 0.15 eV, or closed. So small a gap is rough, since the k-mesh and the smearing can move it by a few hundredths of an eV or more. Its own record lists a doubt.", "r²SCAN+rVV10": -0.73, "rev-vdW-DF2": -0.41, "optB86b-vdW": -0.43, "HSE06-D3(BJ)": -2.17}, {"member": "MoS₂, with CuInP₂Se₆ strained by −1.14%", "note": "Its own record lists a doubt.", "r²SCAN+rVV10": -1.55, "rev-vdW-DF2": -1.59, "optB86b-vdW": -1.56, "HSE06-D3(BJ)": -3.55}, {"member": "PtSe₂, with CuInP₂Se₆ strained by −0.46%", "note": "Its own record lists a doubt.", "r²SCAN+rVV10": -1.05, "rev-vdW-DF2": -0.56, "optB86b-vdW": -0.63, "HSE06-D3(BJ)": -2.66}, {"member": "SnSe₂, with CuInP₂Se₆ strained by +3.01%", "note": "Its own record lists a doubt.", "rev-vdW-DF2": -0.81, "optB86b-vdW": -0.88, "HSE06-D3(BJ)": -2.47}, {"note": "Its own record lists a doubt.", "r²SCAN+rVV10": -0.88, "rev-vdW-DF2": -0.55, "optB86b-vdW": -0.6, "HSE06-D3(BJ)": -2.07}, {"member": "WS₂, with CuInP₂Se₆ strained by −1.08%", "note": "Its own record lists a doubt.", "r²SCAN+rVV10": -1.51, "rev-vdW-DF2": -1.54, "optB86b-vdW": -1.52, "HSE06-D3(BJ)": -3.7}, {"member": "ZrS₂, with CuInP₂Se₆ strained by −0.74%", "note": "In rev-vdW-DF2, rev-vdW-DF2 with spin–orbit coupling and optB86b-vdW a gap is under 0.15 eV, or closed. So small a gap is rough, since the k-mesh and the smearing can move it by a few hundredths of an eV or more. Its own record lists a doubt.", "r²SCAN+rVV10": -0.78, "optB86b-vdW": -0.44, "HSE06-D3(BJ)": -2.2}, {"member": "boron phosphide, with CuInP₂Se₆ strained by −0.28%", "note": "Its own record lists a doubt.", "r²SCAN+rVV10": -1.37, "rev-vdW-DF2": -1.38, "optB86b-vdW": -1.4, "HSE06-D3(BJ)": -2.74}]}, {"quantity": "the change in the potential's step as the polar layer's dipole turns towards the semiconductor, in V", "methods_and_checks": ["Plane-wave PAW DFT in VASP, for free-standing layers with static nuclei, each in its method's own structure. Any values in HSE06 or the RPA are instead single points on the r²SCAN+rVV10 structures. Each layer's type of structure is assumed, and it may never have been made in that form. These junctions weren't checked against measurements."], "members": [{"member": "BN, with CuInP₂Se₆ strained by +3.01%", "note": "Its own record lists a doubt.", "r²SCAN+rVV10": 0.767, "rev-vdW-DF2": 0.637, "optB86b-vdW": 0.64, "HSE06-D3(BJ)": 0.766}, {"member": "GaSe-type AlSe, with CuInP₂Se₆ strained by +1%", "note": "Its own record lists a doubt.", "r²SCAN+rVV10": 0.705, "rev-vdW-DF2": 0.571, "optB86b-vdW": 0.575, "HSE06-D3(BJ)": 0.71}, {"member": "HfSe₂, with CuInP₂Se₆ strained by +1.2%", "note": "Its own record lists a doubt.", "r²SCAN+rVV10": 0.71, "rev-vdW-DF2": 0.578, "optB86b-vdW": 0.581, "HSE06-D3(BJ)": 0.711}, {"note": "In rev-vdW-DF2, rev-vdW-DF2 with spin–orbit coupling and optB86b-vdW a gap is under 0.15 eV, or closed. So small a gap is rough, since the k-mesh and the smearing can move it by a few hundredths of an eV or more. Its own record lists a doubt.", "r²SCAN+rVV10": 0.71, "rev-vdW-DF2": 0.605, "optB86b-vdW": 0.58, "HSE06-D3(BJ)": 0.711}, {"member": "MoS₂, with CuInP₂Se₆ strained by −1.14%", "note": "Its own record lists a doubt.", "rev-vdW-DF2": 0.648, "optB86b-vdW": 0.647, "HSE06-D3(BJ)": 0.747}, {"member": "PtSe₂, with CuInP₂Se₆ strained by −0.46%", "note": "Its own record lists a doubt.", "r²SCAN+rVV10": 0.677, "rev-vdW-DF2": 0.548, "optB86b-vdW": 0.551, "HSE06-D3(BJ)": 0.684}, {"member": "SnSe₂, with CuInP₂Se₆ strained by +3.01%", "note": "Its own record lists a doubt.", "r²SCAN+rVV10": 0.679, "rev-vdW-DF2": 0.537, "optB86b-vdW": 0.543, "HSE06-D3(BJ)": 0.699}, {"note": "Its own record lists a doubt.", "r²SCAN+rVV10": 0.681, "rev-vdW-DF2": 0.566, "optB86b-vdW": 0.566, "HSE06-D3(BJ)": 0.695}, {"member": "WS₂, with CuInP₂Se₆ strained by −1.08%", "note": "Its own record lists a doubt.", "r²SCAN+rVV10": 0.746, "rev-vdW-DF2": 0.648, "optB86b-vdW": 0.647, "HSE06-D3(BJ)": 0.751}, {"member": "ZrS₂, with CuInP₂Se₆ strained by −0.74%", "note": "In rev-vdW-DF2, rev-vdW-DF2 with spin–orbit coupling and optB86b-vdW a gap is under 0.15 eV, or closed. So small a gap is rough, since the k-mesh and the smearing can move it by a few hundredths of an eV or more. Its own record lists a doubt.", "r²SCAN+rVV10": 0.702, "rev-vdW-DF2": 0.59, "optB86b-vdW": 0.585, "HSE06-D3(BJ)": 0.707}, {"member": "boron phosphide, with CuInP₂Se₆ strained by −0.28%", "note": "Its own record lists a doubt.", "r²SCAN+rVV10": 0.736, "rev-vdW-DF2": 0.622, "optB86b-vdW": 0.623, "HSE06-D3(BJ)": 0.747}]}, {"quantity": "the rise of the mean electrostatic potential at the semiconductor's atoms against the polar layer's as the polar layer's dipole turns towards the semiconductor, in V", "methods_and_checks": ["Plane-wave PAW DFT in VASP, for free-standing layers with static nuclei, each in its method's own structure. Any values in HSE06 or the RPA are instead single points on the r²SCAN+rVV10 structures. Each layer's type of structure is assumed, and it may never have been made in that form. These junctions weren't checked against measurements."], "members": [{"member": "BN, with CuInP₂Se₆ strained by +3.01%", "note": "Its own record lists a doubt.", "rev-vdW-DF2": 0.326, "rev-vdW-DF2 with spin–orbit coupling": 0.325, "optB86b-vdW": 0.328, "HSE06": 0.392}, {"member": "GaSe-type AlSe, with CuInP₂Se₆ strained by +1%", "note": "Its own record lists a doubt.", "rev-vdW-DF2": 0.26, "rev-vdW-DF2 with spin–orbit coupling": 0.258, "optB86b-vdW": 0.262, "HSE06": 0.339}, {"member": "HfSe₂, with CuInP₂Se₆ strained by +1.2%", "note": "Its own record lists a doubt.", "rev-vdW-DF2": 0.266, "rev-vdW-DF2 with spin–orbit coupling": 0.264, "optB86b-vdW": 0.268, "HSE06": 0.342}, {"note": "In rev-vdW-DF2, rev-vdW-DF2 with spin–orbit coupling and optB86b-vdW a gap is under 0.15 eV, or closed. So small a gap is rough, since the k-mesh and the smearing can move it by a few hundredths of an eV or more. Its own record lists a doubt.", "r²SCAN+rVV10": 0.335, "rev-vdW-DF2": 0.275, "rev-vdW-DF2 with spin–orbit coupling": 0.272, "optB86b-vdW": 0.262, "HSE06": 0.335}, {"member": "MoS₂, with CuInP₂Se₆ strained by −1.14%", "note": "Its own record lists a doubt.", "r²SCAN+rVV10": 0.359, "rev-vdW-DF2": 0.312, "rev-vdW-DF2 with spin–orbit coupling": 0.31, "optB86b-vdW": 0.311, "HSE06": 0.365}, {"member": "PtSe₂, with CuInP₂Se₆ strained by −0.46%", "note": "Its own record lists a doubt.", "r²SCAN+rVV10": 0.308, "rev-vdW-DF2": 0.234, "rev-vdW-DF2 with spin–orbit coupling": 0.231, "optB86b-vdW": 0.235, "HSE06": 0.315}, {"member": "SnSe₂, with CuInP₂Se₆ strained by +3.01%", "note": "Its own record lists a doubt.", "rev-vdW-DF2": 0.242, "rev-vdW-DF2 with spin–orbit coupling": 0.24, "optB86b-vdW": 0.245, "HSE06": 0.334}, {"note": "Its own record lists a doubt.", "r²SCAN+rVV10": 0.31, "rev-vdW-DF2": 0.25, "rev-vdW-DF2 with spin–orbit coupling": 0.248, "optB86b-vdW": 0.251, "HSE06": 0.323}, {"member": "WS₂, with CuInP₂Se₆ strained by −1.08%", "note": "Its own record lists a doubt.", "r²SCAN+rVV10": 0.364, "rev-vdW-DF2": 0.314, "rev-vdW-DF2 with spin–orbit coupling": 0.312, "HSE06": 0.368}, {"member": "ZrS₂, with CuInP₂Se₆ strained by −0.74%", "note": "In rev-vdW-DF2, rev-vdW-DF2 with spin–orbit coupling and optB86b-vdW a gap is under 0.15 eV, or closed. So small a gap is rough, since the k-mesh and the smearing can move it by a few hundredths of an eV or more. Its own record lists a doubt.", "r²SCAN+rVV10": 0.332, "rev-vdW-DF2": 0.268, "rev-vdW-DF2 with spin–orbit coupling": 0.266, "optB86b-vdW": 0.266, "HSE06": 0.335}, {"member": "boron phosphide, with CuInP₂Se₆ strained by −0.28%", "note": "Its own record lists a doubt.", "r²SCAN+rVV10": 0.361, "rev-vdW-DF2": 0.297, "rev-vdW-DF2 with spin–orbit coupling": 0.295, "optB86b-vdW": 0.298, "HSE06": 0.37}]}, {"quantity": "the rise of the semiconductor's valence edge against the polar layer's as the polar layer's dipole turns towards the semiconductor, in eV", "methods_and_checks": ["Plane-wave PAW DFT in VASP, for free-standing layers with static nuclei, each in its method's own structure. Any values in HSE06 or the RPA are instead single points on the r²SCAN+rVV10 structures. Each layer's type of structure is assumed, and it may never have been made in that form. These junctions weren't checked against measurements."], "members": [{"member": "BN, with CuInP₂Se₆ strained by +3.01%", "note": "Its own record lists a doubt.", "r²SCAN+rVV10": -0.354, "rev-vdW-DF2": -0.281, "rev-vdW-DF2 with spin–orbit coupling": -0.278, "optB86b-vdW": -0.279, "HSE06": -0.36}, {"member": "GaSe-type AlSe, with CuInP₂Se₆ strained by +1%", "note": "Its own record lists a doubt.", "HSE06": -0.316}, {"member": "HfSe₂, with CuInP₂Se₆ strained by +1.2%", "note": "Its own record lists a doubt.", "r²SCAN+rVV10": -0.336, "rev-vdW-DF2 with spin–orbit coupling": -0.248, "HSE06": -0.336}, {"note": "In rev-vdW-DF2, rev-vdW-DF2 with spin–orbit coupling and optB86b-vdW a gap is under 0.15 eV, or closed. So small a gap is rough, since the k-mesh and the smearing can move it by a few hundredths of an eV or more. Its own record lists a doubt.", "r²SCAN+rVV10": -0.315, "rev-vdW-DF2": -0.265, "rev-vdW-DF2 with spin–orbit coupling": -0.263, "optB86b-vdW": -0.244, "HSE06": -0.325}, {"member": "MoS₂, with CuInP₂Se₆ strained by −1.14%", "note": "Its own record lists a doubt.", "rev-vdW-DF2 with spin–orbit coupling": -0.292, "HSE06": -0.364}, {"member": "PtSe₂, with CuInP₂Se₆ strained by −0.46%", "note": "Its own record lists a doubt.", "r²SCAN+rVV10": -0.289, "rev-vdW-DF2": -0.289, "rev-vdW-DF2 with spin–orbit coupling": -0.254, "optB86b-vdW": -0.283, "HSE06": -0.294}, {"member": "SnSe₂, with CuInP₂Se₆ strained by +3.01%", "note": "Its own record lists a doubt.", "rev-vdW-DF2 with spin–orbit coupling": -0.265, "HSE06": -0.325}, {"note": "Its own record lists a doubt.", "rev-vdW-DF2": -0.25, "rev-vdW-DF2 with spin–orbit coupling": -0.25, "optB86b-vdW": -0.25}, {"member": "WS₂, with CuInP₂Se₆ strained by −1.08%", "note": "Its own record lists a doubt.", "r²SCAN+rVV10": -0.355, "rev-vdW-DF2": -0.295, "optB86b-vdW": -0.289, "HSE06": -0.358}, {"member": "ZrS₂, with CuInP₂Se₆ strained by −0.74%", "note": "In rev-vdW-DF2, rev-vdW-DF2 with spin–orbit coupling and optB86b-vdW a gap is under 0.15 eV, or closed. So small a gap is rough, since the k-mesh and the smearing can move it by a few hundredths of an eV or more. Its own record lists a doubt.", "r²SCAN+rVV10": -0.314, "rev-vdW-DF2": -0.257, "rev-vdW-DF2 with spin–orbit coupling": -0.256, "optB86b-vdW": -0.255, "HSE06": -0.325}, {"member": "boron phosphide, with CuInP₂Se₆ strained by −0.28%", "note": "Its own record lists a doubt.", "r²SCAN+rVV10": -0.321, "rev-vdW-DF2": -0.269, "rev-vdW-DF2 with spin–orbit coupling": -0.265, "optB86b-vdW": -0.264, "HSE06": -0.333}]}, {"quantity": "the rise of the semiconductor's conduction edge against the polar layer's as the polar layer's dipole turns towards the semiconductor, in eV", "methods_and_checks": ["Plane-wave PAW DFT in VASP, for free-standing layers with static nuclei, each in its method's own structure. Any values in HSE06 or the RPA are instead single points on the r²SCAN+rVV10 structures. Each layer's type of structure is assumed, and it may never have been made in that form. These junctions weren't checked against measurements."], "members": [{"member": "BN, with CuInP₂Se₆ strained by +3.01%", "note": "Its own record lists a doubt.", "HSE06": -0.457}, {"member": "GaSe-type AlSe, with CuInP₂Se₆ strained by +1%", "note": "Its own record lists a doubt.", "r²SCAN+rVV10": -0.438, "HSE06": -0.486}, {"member": "HfSe₂, with CuInP₂Se₆ strained by +1.2%", "note": "Its own record lists a doubt.", "r²SCAN+rVV10": -0.358, "rev-vdW-DF2": -0.298, "rev-vdW-DF2 with spin–orbit coupling": -0.294, "optB86b-vdW": -0.296, "HSE06": -0.359}, {"note": "In rev-vdW-DF2, rev-vdW-DF2 with spin–orbit coupling and optB86b-vdW a gap is under 0.15 eV, or closed. So small a gap is rough, since the k-mesh and the smearing can move it by a few hundredths of an eV or more. Its own record lists a doubt.", "r²SCAN+rVV10": -0.335, "rev-vdW-DF2": -0.272, "rev-vdW-DF2 with spin–orbit coupling": -0.282, "optB86b-vdW": -0.258}, {"member": "MoS₂, with CuInP₂Se₆ strained by −1.14%", "note": "Its own record lists a doubt.", "r²SCAN+rVV10": -0.395, "rev-vdW-DF2": -0.327, "rev-vdW-DF2 with spin–orbit coupling": -0.325, "optB86b-vdW": -0.322, "HSE06": -0.397}, {"member": "PtSe₂, with CuInP₂Se₆ strained by −0.46%", "note": "Its own record lists a doubt.", "r²SCAN+rVV10": -0.364, "HSE06": -0.368}, {"member": "SnSe₂, with CuInP₂Se₆ strained by +3.01%", "note": "Its own record lists a doubt.", "r²SCAN+rVV10": -0.264, "rev-vdW-DF2": -0.213, "rev-vdW-DF2 with spin–orbit coupling": -0.212, "optB86b-vdW": -0.215, "HSE06": -0.261}, {"note": "Its own record lists a doubt.", "HSE06": -0.796}, {"member": "WS₂, with CuInP₂Se₆ strained by −1.08%", "note": "Its own record lists a doubt.", "r²SCAN+rVV10": -0.4, "rev-vdW-DF2": -0.334, "optB86b-vdW": -0.328, "HSE06": -0.4}, {"member": "ZrS₂, with CuInP₂Se₆ strained by −0.74%", "note": "In rev-vdW-DF2, rev-vdW-DF2 with spin–orbit coupling and optB86b-vdW a gap is under 0.15 eV, or closed. So small a gap is rough, since the k-mesh and the smearing can move it by a few hundredths of an eV or more. Its own record lists a doubt.", "rev-vdW-DF2": -0.277, "rev-vdW-DF2 with spin–orbit coupling": -0.272, "optB86b-vdW": -0.273, "HSE06": -0.338}, {"member": "boron phosphide, with CuInP₂Se₆ strained by −0.28%", "note": "Its own record lists a doubt.", "r²SCAN+rVV10": -0.436, "rev-vdW-DF2": -0.41, "rev-vdW-DF2 with spin–orbit coupling": -0.408, "optB86b-vdW": -0.407, "HSE06": -0.444}]}, {"quantity": "the gap with the dipole towards the semiconductor, in eV", "methods_and_checks": ["Plane-wave PAW DFT in VASP, for free-standing layers with static nuclei, each in its method's own structure. Any values in HSE06 or the RPA are instead single points on the r²SCAN+rVV10 structures. Each layer's type of structure is assumed, and it may never have been made in that form. These junctions weren't checked against measurements."], "members": [{"member": "BN, with CuInP₂Se₆ strained by +3.01%", "note": "Its own record lists a doubt.", "r²SCAN+rVV10": 1.166, "rev-vdW-DF2": 0.766, "rev-vdW-DF2 with spin–orbit coupling": 0.721, "optB86b-vdW": 0.778, "HSE06": 1.767}, {"member": "GaSe-type AlSe, with CuInP₂Se₆ strained by +1%", "note": "Its own record lists a doubt.", "r²SCAN+rVV10": 1.388, "rev-vdW-DF2": 0.946, "rev-vdW-DF2 with spin–orbit coupling": 0.896, "optB86b-vdW": 0.968, "HSE06": 2.023}, {"member": "HfSe₂, with CuInP₂Se₆ strained by +1.2%", "note": "Its own record lists a doubt.", "r²SCAN+rVV10": 0.807, "rev-vdW-DF2": 0.487, "optB86b-vdW": 0.479, "HSE06": 1.283}, {"note": "In rev-vdW-DF2, rev-vdW-DF2 with spin–orbit coupling and optB86b-vdW a gap is under 0.15 eV, or closed. So small a gap is rough, since the k-mesh and the smearing can move it by a few hundredths of an eV or more. Its own record lists a doubt.", "r²SCAN+rVV10": 0.426, "HSE06": 0.989}, {"member": "MoS₂, with CuInP₂Se₆ strained by −1.14%", "note": "Its own record lists a doubt.", "r²SCAN+rVV10": 1.253, "rev-vdW-DF2": 1.06, "rev-vdW-DF2 with spin–orbit coupling": 0.999, "optB86b-vdW": 1.079, "HSE06": 1.796}, {"member": "PtSe₂, with CuInP₂Se₆ strained by −0.46%", "note": "Its own record lists a doubt.", "r²SCAN+rVV10": 1.458, "rev-vdW-DF2": 1.054, "rev-vdW-DF2 with spin–orbit coupling": 0.931, "optB86b-vdW": 1.079, "HSE06": 1.936}, {"member": "SnSe₂, with CuInP₂Se₆ strained by +3.01%", "note": "Its own record lists a doubt.", "r²SCAN+rVV10": 0.748, "rev-vdW-DF2": 0.594, "rev-vdW-DF2 with spin–orbit coupling": 0.557, "optB86b-vdW": 0.601, "HSE06": 1.256}, {"note": "Its own record lists a doubt.", "r²SCAN+rVV10": 0.537, "HSE06": 1.121}, {"member": "WS₂, with CuInP₂Se₆ strained by −1.08%", "note": "Its own record lists a doubt.", "r²SCAN+rVV10": 1.57, "rev-vdW-DF2": 1.058, "rev-vdW-DF2 with spin–orbit coupling": 0.998, "optB86b-vdW": 1.076, "HSE06": 2.181}, {"member": "ZrS₂, with CuInP₂Se₆ strained by −0.74%", "note": "In rev-vdW-DF2, rev-vdW-DF2 with spin–orbit coupling and optB86b-vdW a gap is under 0.15 eV, or closed. So small a gap is rough, since the k-mesh and the smearing can move it by a few hundredths of an eV or more. Its own record lists a doubt.", "r²SCAN+rVV10": 0.405, "HSE06": 0.976}, {"member": "boron phosphide, with CuInP₂Se₆ strained by −0.28%", "note": "Its own record lists a doubt.", "r²SCAN+rVV10": 1.044, "rev-vdW-DF2": 0.812, "rev-vdW-DF2 with spin–orbit coupling": 0.815, "optB86b-vdW": 0.839, "HSE06": 1.303}]}, {"quantity": "the gap with the dipole away from the semiconductor, in eV", "methods_and_checks": ["Plane-wave PAW DFT in VASP, for free-standing layers with static nuclei, each in its method's own structure. Any values in HSE06 or the RPA are instead single points on the r²SCAN+rVV10 structures. Each layer's type of structure is assumed, and it may never have been made in that form. These junctions weren't checked against measurements."], "members": [{"member": "BN, with CuInP₂Se₆ strained by +3.01%", "note": "Its own record lists a doubt.", "r²SCAN+rVV10": 1.141, "rev-vdW-DF2": 0.736, "rev-vdW-DF2 with spin–orbit coupling": 0.693, "optB86b-vdW": 0.748, "HSE06": 1.752}, {"member": "GaSe-type AlSe, with CuInP₂Se₆ strained by +1%", "note": "Its own record lists a doubt.", "r²SCAN+rVV10": 1.298, "rev-vdW-DF2": 0.875, "rev-vdW-DF2 with spin–orbit coupling": 0.827, "optB86b-vdW": 0.9, "HSE06": 1.778}, {"member": "HfSe₂, with CuInP₂Se₆ strained by +1.2%", "note": "Its own record lists a doubt.", "r²SCAN+rVV10": 0.931, "rev-vdW-DF2": 0.491, "optB86b-vdW": 0.484, "HSE06": 1.281}, {"note": "In rev-vdW-DF2, rev-vdW-DF2 with spin–orbit coupling and optB86b-vdW a gap is under 0.15 eV, or closed. So small a gap is rough, since the k-mesh and the smearing can move it by a few hundredths of an eV or more. Its own record lists a doubt.", "r²SCAN+rVV10": 0.735, "HSE06": 1.308}, {"member": "MoS₂, with CuInP₂Se₆ strained by −1.14%", "note": "Its own record lists a doubt.", "r²SCAN+rVV10": 1.509, "rev-vdW-DF2": 1.025, "rev-vdW-DF2 with spin–orbit coupling": 0.965, "optB86b-vdW": 1.041, "HSE06": 2.136}, {"member": "PtSe₂, with CuInP₂Se₆ strained by −0.46%", "note": "Its own record lists a doubt.", "r²SCAN+rVV10": 1.287, "rev-vdW-DF2": 0.707, "rev-vdW-DF2 with spin–orbit coupling": 0.593, "optB86b-vdW": 0.739, "HSE06": 1.692}, {"member": "SnSe₂, with CuInP₂Se₆ strained by +3.01%", "note": "Its own record lists a doubt.", "r²SCAN+rVV10": 1.032, "rev-vdW-DF2": 0.613, "rev-vdW-DF2 with spin–orbit coupling": 0.557, "optB86b-vdW": 0.65, "HSE06": 1.506}, {"note": "Its own record lists a doubt.", "r²SCAN+rVV10": 0.828, "rev-vdW-DF2": 0.591, "rev-vdW-DF2 with spin–orbit coupling": 0.532, "optB86b-vdW": 0.583, "HSE06": 1.433}, {"member": "WS₂, with CuInP₂Se₆ strained by −1.08%", "note": "Its own record lists a doubt.", "r²SCAN+rVV10": 1.484, "rev-vdW-DF2": 1.018, "rev-vdW-DF2 with spin–orbit coupling": 0.942, "optB86b-vdW": 1.035, "HSE06": 1.93}, {"member": "ZrS₂, with CuInP₂Se₆ strained by −0.74%", "note": "In rev-vdW-DF2, rev-vdW-DF2 with spin–orbit coupling and optB86b-vdW a gap is under 0.15 eV, or closed. So small a gap is rough, since the k-mesh and the smearing can move it by a few hundredths of an eV or more. Its own record lists a doubt.", "r²SCAN+rVV10": 0.716, "HSE06": 1.297}, {"member": "boron phosphide, with CuInP₂Se₆ strained by −0.28%", "note": "Its own record lists a doubt.", "r²SCAN+rVV10": 0.845, "rev-vdW-DF2": 0.476, "rev-vdW-DF2 with spin–orbit coupling": 0.484, "optB86b-vdW": 0.506, "HSE06": 1.186}]}]}